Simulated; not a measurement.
{"material": "Pbca PdS₂(001) on P4mm BaTiO₃(100)", "family": "junctions of semiconductors and insulators", "design": {"substrate": "BaTiO3", "film": "PdS2", "fit": 1}, "method": "One abrupt interface between two stoichiometric slabs in vacuum, at 0 K, with the film strained to the substrate. Indices are on the axes of each space group's standard setting. Each crystal was relaxed beforehand in r²SCAN+rVV10 in VASP. The learned potential PET-MAD ranked its faces and endings, and with D3 chose the arrangement, and but for magnetic metals and some other magnets set the film's thinning and inner displacements and each slab's far face, which DFT holds as they are. r²SCAN+rVV10 in our DFT code (PAW, 480 eV, dipole correction) relaxed up to 6 Å on each side of the interface, and the same atoms of each slab alone, for up to three pairs of endings. The values are those of the pair with the highest work of separation less the cost of its two cuts, which is the potential's less what the bare slabs gain in DFT. Band edges are those of the unstrained bulk crystals in HSE06, plus any spin–orbit shift from r²SCAN in VASP, lined up by the atoms' potentials in each slab's middle, and followed to the interface along any field there.", "check_against_measurements": {"summary": "The valence offsets were compared with published measurements on 103 pairs, whatever face was measured, and the conduction offsets on 40, many of them derived from measured gaps. They were 0.91 and 0.93 eV off (root mean square). Half of the valence offsets were within 0.38 eV, but 19 missed by over 1 eV, and the worst by 3.9 eV. Sorted afterwards, those with a face that is said to be made neutral by a partly filled plane, or with a warning of a field, did no better than predicting no change, and those with a gap of over 6 eV were about 1.2 eV off. The work and the dipole are unchecked. About a fifth of the library was added after this comparison: most of its magnets, ordered alloys and semimetals, every crystal of over 24 atoms, and those with Pr, Nd or a noble gas.", "properties": {"valence offset": {"bar": "missed, with a mean error in a change of 0.92 eV, against a bar of 0.35 and 1.76 for predicting no change", "least_change_taken_as_resolved": "0.95 eV"}, "conduction offset": {"bar": "missed, with a mean error in a change of 0.70 eV, against a bar of 0.35 and 1.42 for predicting no change", "least_change_taken_as_resolved": "0.95 eV"}}}, "warnings": ["Nothing tests how far the two crystals would react in time, or whether this interface could be grown. Other faces, endings or oxygen contents can give very different values."], "caution": "Some of these results are doubtful; see the notes after them.", "substrate": {"formula": "BaTiO3", "space_group": "P4mm", "lattice_lengths_A": [3.976, 3.976, 4.038], "face": "(100)", "cells_in_the_ending": 1, "outer_planes_before_relaxing": "TiO₂, BaO at 2.0 Å", "on_the_relaxed_bare_face": "each element's outermost atom lies at a depth of 0.0 Å for O, 0.1 Å for Ti and 1.9 Å for Ba", "hse06_gap_eV": 3.28, "r2scan_rvv10_gap_without_spin_orbit_coupling_eV": 2.21, "spin_orbit_coupling_included": true, "bare_ionisation_energy_eV": 7.46, "bare_electron_affinity_eV": 4.18}, "film": {"formula": "PdS2", "space_group": "Pbca", "lattice_lengths_A": [5.48, 5.559, 7.543], "face": "(001)", "cells_in_the_ending": 1, "outer_planes_before_relaxing": "S₂, Pd₂ at 0.6 Å, S₂ at 1.2 Å", "on_the_relaxed_bare_face": "each element's outermost atom lies at a depth of 0.0 Å for S and 0.6 Å for Pd", "note": "The lattice lengths are the unstrained crystal's, and the bare levels the strained film's.", "hse06_gap_eV": 0.91, "r2scan_rvv10_gap_without_spin_orbit_coupling_eV": 0.12, "spin_orbit_coupling_included": true, "bare_ionisation_energy_eV": 5.41, "bare_electron_affinity_eV": 4.5}, "fit": "1 cell of PdS₂(001) on 2 of BaTiO₃(100), with [010] along [011], in 32.1 Å² and 86 atoms; the film is strained by +3.8% and +1.6% in the plane and −5.2% along its normal", "values": {"valence_offset_eV": 1.42, "conduction_offset_eV": -0.96, "work_of_separation_J_per_m2": 0.75, "shortest_distance_across_A": 2.67, "interface_dipole_eV": -0.64, "alignment": "straddling (type I), with the lower conduction edge in PdS₂ and the higher valence edge in PdS₂"}, "standard_errors": {}, "definitions": {"valence_offset_eV": "The film's valence edge less the substrate's.", "conduction_offset_eV": "The film's conduction edge less the substrate's.", "work_of_separation_J_per_m2": "The energy to part the interface into two relaxed slabs, with the film still strained.", "shortest_distance_across_A": "The shortest distance between an atom of the substrate and one of the film.", "interface_dipole_eV": "How far joining raises the film's levels against the substrate's, from where a common vacuum level puts them."}, "search": ["the learned potential PET-MAD, with D3's dispersion, relaxed 32 placings of 2 pairs of endings, and has a work of separation of 0.77 J/m² for this one", "BaTiO₃ ends, before relaxing and in one cell of its face, in TiO₂, BaO at 2.0 Å", "PdS₂ ends, before relaxing and in one cell of its face, in S₂, Pd₂ at 0.6 Å, S₂ at 1.2 Å"], "other_endings": ["in the same DFT with BaTiO₃ ending in BaO, TiO₂ at 2.0 Å, which ranks 0.23 J/m² behind: valence offset −0.16 eV, conduction offset −2.54 eV, dipole +1.41 eV and work of separation 0.50 J/m², with a bare ionisation energy of 3.83 eV for BaTiO₃ and S–O nearest across (its joined cell's furthest atom, of Ba, moved 0.09 Å; less sure, for a field in a slab and states deep in a bare slab's gap)"], "bonding": "shortest distance across 2.67 Å (S–Ti, the film's atom first); contacts within 1.17 times their covalent radii and 0.7 Å of both atoms' shortest: S–Ti 6.2 per nm² at 2.67–2.68 Å", "structure": {"cell_A": [[3.976, 4.038, 0.0], [-3.976, 4.038, 0.0], [0.0, 0.0, 53.76]], "symbols": "Ba O Ti O O Ba O Ti O O Ba O Ti O O Ba O Ti O O Ba O Ti O O Ba O Ti O O Ba O Ti O O Ba O Ti O O Ba O Ti O O Ba O Ti O O S S Pd Pd S S S S Pd Pd S S S S Pd Pd S S S S Pd Pd S S S S Pd Pd S S S S Pd Pd S S", "substrate_atoms": 50, "positions_from_the_learned_potential_A": [[0.01, 0.02, 7.25], [-2.0, 6.01, 7.2], [2.0, 2.07, 9.1], [1.99, 3.97, 9.11], [-0.01, 1.98, 9.11], [0.0, 0.01, 11.15], [-1.99, 6.01, 11.14], [1.99, 2.09, 13.11], [1.99, 3.95, 13.11], [-0.0, 1.97, 13.11], [-0.0, 0.01, 15.1], [-1.99, 6.01, 15.1], [1.99, 2.09, 17.09], [1.99, 3.95, 17.09], [-0.0, 1.97, 17.09], [-0.0, 0.01, 19.08], [-1.99, 6.01, 19.08], [2.06, 2.1, 21.07], [1.97, 3.94, 21.06], [-0.04, 1.97, 21.07], [-3.95, 4.06, 23.12], [-1.99, 5.99, 23.04], [-1.89, 6.15, 24.97], [1.98, 3.91, 24.98], [-0.07, 1.97, 24.98], [0.01, 4.06, 7.25], [1.98, 6.01, 7.2], [-1.97, 2.07, 9.1], [-1.99, 3.97, 9.11], [-0.01, 6.02, 9.11], [0.0, 4.05, 11.15], [1.99, 6.01, 11.14], [-1.99, 2.09, 13.11], [-1.99, 3.95, 13.11], [-0.0, 6.01, 13.11], [-0.0, 4.05, 15.1], [1.99, 6.01, 15.1], [-1.99, 2.09, 17.09], [-1.99, 3.95, 17.09], [-0.0, 6.01, 17.09], [-0.0, 4.05, 19.08], [1.99, 6.01, 19.08], [-1.92, 2.11, 21.07], [-2.0, 3.94, 21.05], [-0.04, 6.01, 21.05], [0.03, 4.06, 23.12], [1.95, 6.02, 23.04], [-1.9, 2.12, 24.96], [-2.03, 3.91, 25.06], [-0.09, 5.98, 25.07], [-0.7, 4.17, 46.55], [0.17, 7.34, 46.56], [-1.79, 6.2, 45.95], [-1.81, 2.18, 45.95], [1.07, 4.2, 45.44], [0.2, 1.03, 45.44], [-0.9, 6.23, 42.97], [-1.78, 3.07, 42.97], [0.2, 4.2, 42.41], [-3.77, 4.21, 42.41], [1.32, 2.18, 41.85], [2.18, 5.34, 41.85], [-0.67, 4.2, 39.4], [0.2, 7.36, 39.41], [-1.78, 6.22, 38.84], [-1.78, 2.19, 38.84], [1.09, 4.21, 38.28], [0.22, 1.05, 38.28], [-0.9, 6.23, 35.83], [-1.77, 3.07, 35.83], [0.2, 4.2, 35.27], [-3.77, 4.21, 35.27], [1.32, 2.18, 34.71], [2.18, 5.34, 34.71], [-0.67, 4.2, 32.26], [0.2, 7.36, 32.26], [-1.78, 6.23, 31.71], [-1.78, 2.19, 31.71], [1.09, 4.22, 31.15], [0.22, 1.06, 31.14], [-0.89, 6.22, 28.64], [-1.79, 3.08, 28.64], [0.19, 4.2, 28.06], [-3.78, 4.19, 28.06], [1.31, 2.16, 27.54], [2.16, 5.33, 27.53]], "relaxed_positions_A": [[0.01, 0.02, 7.25], [-2.0, 6.01, 7.2], [2.0, 2.07, 9.1], [1.99, 3.97, 9.11], [-0.01, 1.98, 9.11], [0.0, 0.01, 11.15], [-1.99, 6.01, 11.14], [1.99, 2.09, 13.11], [1.99, 3.95, 13.11], [0.0, 1.97, 13.11], [0.0, 0.01, 15.1], [-1.99, 6.01, 15.1], [1.99, 2.09, 17.09], [1.99, 3.95, 17.09], [0.0, 1.97, 17.09], [0.0, 0.01, 19.08], [-1.99, 6.01, 19.08], [2.06, 2.1, 21.05], [1.97, 3.94, 21.07], [-0.04, 1.97, 21.07], [-3.95, 4.06, 23.12], [-2.0, 5.99, 23.05], [-1.89, 6.14, 24.95], [1.98, 3.9, 25.01], [-0.08, 1.97, 25.01], [0.01, 4.06, 7.25], [1.98, 6.01, 7.2], [-1.97, 2.07, 9.1], [-1.99, 3.97, 9.11], [-0.01, 6.02, 9.11], [0.0, 4.05, 11.15], [1.99, 6.01, 11.14], [-1.99, 2.09, 13.11], [-1.99, 3.95, 13.11], [0.0, 6.01, 13.11], [0.0, 4.05, 15.1], [1.99, 6.01, 15.1], [-1.99, 2.09, 17.09], [-1.99, 3.95, 17.09], [0.0, 6.01, 17.09], [0.0, 4.05, 19.08], [1.99, 6.01, 19.08], [-1.93, 2.11, 21.05], [-2.0, 3.94, 21.06], [-0.04, 6.01, 21.06], [0.03, 4.05, 23.12], [1.95, 6.02, 23.05], [-1.91, 2.12, 24.95], [-2.04, 3.91, 25.07], [-0.08, 5.97, 25.09], [-0.7, 4.17, 46.53], [0.17, 7.33, 46.54], [-1.79, 6.19, 45.93], [-1.81, 2.17, 45.93], [1.07, 4.19, 45.42], [0.2, 1.03, 45.42], [-0.9, 6.23, 42.95], [-1.78, 3.06, 42.95], [0.2, 4.2, 42.39], [-3.77, 4.2, 42.39], [1.32, 2.17, 41.83], [2.18, 5.34, 41.83], [-0.67, 4.19, 39.38], [0.19, 7.36, 39.39], [-1.78, 6.22, 38.82], [-1.78, 2.18, 38.82], [1.09, 4.21, 38.26], [0.22, 1.04, 38.26], [-0.9, 6.23, 35.81], [-1.77, 3.06, 35.81], [0.2, 4.2, 35.25], [-3.77, 4.2, 35.25], [1.32, 2.17, 34.69], [2.18, 5.34, 34.68], [-0.67, 4.19, 32.23], [0.19, 7.36, 32.24], [-1.78, 6.22, 31.67], [-1.78, 2.18, 31.67], [1.09, 4.21, 31.11], [0.22, 1.05, 31.11], [-0.91, 6.19, 28.63], [-1.8, 3.04, 28.63], [0.17, 4.17, 28.04], [-3.79, 4.16, 28.04], [1.29, 2.12, 27.5], [2.14, 5.3, 27.5]], "largest_force_eV_per_A": 0.068}, "notes_on_the_results": {"warnings": ["Alone, the slab of PdS₂ has states deep in its gap, as a face that isn't fully reconstructed does. Its bare levels, the dipole and the work may therefore be far from a real surface's, and so may the line-up where the crystals hardly bond.", "The joined cell has next to no gap in r²SCAN, so the offsets depend on how the states there are filled."]}, "run_times": ["structure search with the learned potential PET-MAD and D3 (86 atoms): 213 s on 16 vCPUs (AMD EPYC).", "r²SCAN+rVV10 potentials and edges of a bulk crystal in our DFT code, 2 runs (5 to 12 atoms): 5 to 7 s each on 16 vCPUs (AMD EPYC, Intel Xeon).", "HSE06 band edges of a bulk crystal in our DFT code, 2 runs (5 to 12 atoms): 8 to 14 s each on 16 vCPUs (AMD EPYC, Intel Xeon).", "r²SCAN+rVV10 relaxation of a slab in our DFT code, 5 runs (36 to 86 atoms): 29 to 435 s each on 16 vCPUs (AMD EPYC, Intel Xeon).", "r²SCAN+rVV10 single point of a slab in our DFT code, 5 runs (36 to 86 atoms): 17 to 107 s each on 16 vCPUs (AMD EPYC, Intel Xeon)."]}